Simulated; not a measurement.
{"series": "Selective deposition: each precursor on a layer of SiMe₃(NMe₂) [(dimethylamino)trimethylsilane] on α-cristobalite SiO₂(101) with 4.9 single silanols per nm²", "what_changes": "the precursor", "about": "These values are gathered from the members' own records, and the series may have further members that aren't given here. A pair of members is compared in the methods that have both. The methods disagree on it if two put it in opposite orders, each by more than any stated margin, and it's otherwise too close to tell if one is within that margin. Signs are counted likewise. A percentage is null where the mean size is within the margin. Agreement between methods doesn't show that they're right.", "quantities": [{"quantity": "the whole precursor's adsorption energy on the full layer, in eV", "methods_and_checks": ["Plane-wave PAW DFT on slabs in the DFT code. Learned potentials proposed the structures, r²SCAN+rVV10 converged them, and any other method is a single point on those. Energies have no zero-point terms. Each member has the fastest of its searched reactions, by transition-state theory at 250 °C and 10 Pa, so the sort can change along the series. A product can fall back until its by-product leaves, or until a further step uses it up, which is assumed to take a second. An H atom that splits off an arriving molecule on a metal is assumed not to return. The layer is one packing in a small periodic cell, on an ideal slab, and a missing molecule repeats in every cell. A real layer has a range of gaps, and boundaries and dirt, and can spread aside to make room. A co-reactant can also change it, as by hydrolysing a silane's remaining ligands. So these numbers don't say whether a real film grows. No barrier in a layer has been checked against a measurement. Forty cases on layers were searched again, from another seed and with twice the effort. In r²SCAN+rVV10, 76 bound states moved by 0.06 eV on average (5% of the binding), and three were lower by 0.2 to 0.9 eV. 126 reactions' tops moved by 0.15 eV (13% of their mean distance from the gas's level): 12 were lower by 0.2 to 1.3 eV, and 14 higher by 0.2 to 1.0. So the fastest rate at 250 °C moved over a hundredfold on 17 of 75 faces. Both searches share their potentials and their rules for sites, and can miss the same path. These are calculated steps on ideal slabs, and no forecast of whether or where a film grows, even where the methods agree. A rule that we built on such steps called 22 of 50 published cases of selective deposition rightly (44%), where always saying “no selectivity” gets 25."], "members": [{"member": "MoCl₅ [molybdenum pentachloride]", "r²SCAN+rVV10": -0.48, "rev-vdW-DF2": -0.42, "optB88-vdW": -0.63, "HSE06-D3(BJ)": -0.61}, {"member": "MoO₂Cl₂ [dichlorodioxomolybdenum]", "r²SCAN+rVV10": -0.41, "rev-vdW-DF2": -0.3, "optB88-vdW": -0.48, "HSE06-D3(BJ)": -0.54, "ωB97M-V": -0.42}, {"member": "Ru(EtCp)₂ [bis(ethylcyclopentadienyl)ruthenium]", "r²SCAN+rVV10": -0.63, "rev-vdW-DF2": -0.55, "optB88-vdW": -0.83, "HSE06-D3(BJ)": -0.68, "ωB97M-V": -0.72}, {"member": "Ru(tmm)(CO)₃ [tricarbonyl(trimethylenemethane)ruthenium]", "r²SCAN+rVV10": -0.47, "rev-vdW-DF2": -0.4, "optB88-vdW": -0.62, "HSE06-D3(BJ)": -0.51, "ωB97M-V": -0.52}]}, {"quantity": "the energy of the fastest reaction's top on the full layer, from the reactants, in eV", "methods_and_checks": ["Plane-wave PAW DFT on slabs in the DFT code. Learned potentials proposed the structures, r²SCAN+rVV10 converged them, and any other method is a single point on those. Energies have no zero-point terms. Each member has the fastest of its searched reactions, by transition-state theory at 250 °C and 10 Pa, so the sort can change along the series. A product can fall back until its by-product leaves, or until a further step uses it up, which is assumed to take a second. An H atom that splits off an arriving molecule on a metal is assumed not to return. The layer is one packing in a small periodic cell, on an ideal slab, and a missing molecule repeats in every cell. A real layer has a range of gaps, and boundaries and dirt, and can spread aside to make room. A co-reactant can also change it, as by hydrolysing a silane's remaining ligands. So these numbers don't say whether a real film grows. No barrier in a layer has been checked against a measurement. Forty cases on layers were searched again, from another seed and with twice the effort. In r²SCAN+rVV10, 76 bound states moved by 0.06 eV on average (5% of the binding), and three were lower by 0.2 to 0.9 eV. 126 reactions' tops moved by 0.15 eV (13% of their mean distance from the gas's level): 12 were lower by 0.2 to 1.3 eV, and 14 higher by 0.2 to 1.0. So the fastest rate at 250 °C moved over a hundredfold on 17 of 75 faces. Both searches share their potentials and their rules for sites, and can miss the same path. These are calculated steps on ideal slabs, and no forecast of whether or where a film grows, even where the methods agree. A rule that we built on such steps called 22 of 50 published cases of selective deposition rightly (44%), where always saying “no selectivity” gets 25."], "members": [{"member": "MoCl₅ [molybdenum pentachloride]", "note": "O–H* + MoCl₅ → O–MoCl₄* + HCl.", "r²SCAN+rVV10": 1.33, "rev-vdW-DF2": 1.59, "optB88-vdW": 1.31, "HSE06-D3(BJ)": 1.35}, {"member": "MoO₂Cl₂ [dichlorodioxomolybdenum]", "note": "O–H* + MoO₂Cl₂ → O–MoO₂Cl* + HCl.", "r²SCAN+rVV10": 0.54, "rev-vdW-DF2": 0.75, "optB88-vdW": 0.55, "HSE06-D3(BJ)": 0.5, "ωB97M-V": 0.59}, {"member": "Ru(EtCp)₂ [bis(ethylcyclopentadienyl)ruthenium]", "note": "O–H* + Ru(EtCp)₂ → O–Ru(EtCp)* + EtCpH.", "r²SCAN+rVV10": 3.02, "rev-vdW-DF2": 3.21, "optB88-vdW": 2.8, "HSE06-D3(BJ)": 3.34, "ωB97M-V": 3.13}, {"member": "Ru(tmm)(CO)₃ [tricarbonyl(trimethylenemethane)ruthenium]", "note": "Ru(tmm)(CO)₃ → Ru(tmm)(CO)₂* + CO.", "r²SCAN+rVV10": 2.06, "rev-vdW-DF2": 2.35, "optB88-vdW": 1.92, "HSE06-D3(BJ)": 2.19, "ωB97M-V": 1.87}]}, {"quantity": "the whole precursor's adsorption energy on the layer with one molecule missing, in eV", "methods_and_checks": ["Plane-wave PAW DFT on slabs in the DFT code. Learned potentials proposed the structures, r²SCAN+rVV10 converged them, and any other method is a single point on those. Energies have no zero-point terms. Each member has the fastest of its searched reactions, by transition-state theory at 250 °C and 10 Pa, so the sort can change along the series. A product can fall back until its by-product leaves, or until a further step uses it up, which is assumed to take a second. An H atom that splits off an arriving molecule on a metal is assumed not to return. The layer is one packing in a small periodic cell, on an ideal slab, and a missing molecule repeats in every cell. A real layer has a range of gaps, and boundaries and dirt, and can spread aside to make room. A co-reactant can also change it, as by hydrolysing a silane's remaining ligands. So these numbers don't say whether a real film grows. No barrier in a layer has been checked against a measurement. Forty cases on layers were searched again, from another seed and with twice the effort. In r²SCAN+rVV10, 76 bound states moved by 0.06 eV on average (5% of the binding), and three were lower by 0.2 to 0.9 eV. 126 reactions' tops moved by 0.15 eV (13% of their mean distance from the gas's level): 12 were lower by 0.2 to 1.3 eV, and 14 higher by 0.2 to 1.0. So the fastest rate at 250 °C moved over a hundredfold on 17 of 75 faces. Both searches share their potentials and their rules for sites, and can miss the same path. These are calculated steps on ideal slabs, and no forecast of whether or where a film grows, even where the methods agree. A rule that we built on such steps called 22 of 50 published cases of selective deposition rightly (44%), where always saying “no selectivity” gets 25."], "members": [{"member": "MoCl₅ [molybdenum pentachloride]", "r²SCAN+rVV10": -0.77, "rev-vdW-DF2": -0.69, "optB88-vdW": -0.98, "HSE06-D3(BJ)": -0.92}, {"member": "MoO₂Cl₂ [dichlorodioxomolybdenum]", "r²SCAN+rVV10": -0.77, "rev-vdW-DF2": -0.58, "optB88-vdW": -0.81, "HSE06-D3(BJ)": -0.84, "ωB97M-V": -0.74}, {"member": "Ru(EtCp)₂ [bis(ethylcyclopentadienyl)ruthenium]", "r²SCAN+rVV10": -0.85, "rev-vdW-DF2": -0.74, "optB88-vdW": -1.12, "HSE06-D3(BJ)": -0.89, "ωB97M-V": -0.93}, {"member": "Ru(tmm)(CO)₃ [tricarbonyl(trimethylenemethane)ruthenium]", "r²SCAN+rVV10": -0.76, "rev-vdW-DF2": -0.63, "optB88-vdW": -0.95, "HSE06-D3(BJ)": -0.77, "ωB97M-V": -0.8}]}, {"quantity": "the energy of the fastest reaction's top on the layer with one molecule missing, from the reactants, in eV", "methods_and_checks": ["Plane-wave PAW DFT on slabs in the DFT code. Learned potentials proposed the structures, r²SCAN+rVV10 converged them, and any other method is a single point on those. Energies have no zero-point terms. Each member has the fastest of its searched reactions, by transition-state theory at 250 °C and 10 Pa, so the sort can change along the series. A product can fall back until its by-product leaves, or until a further step uses it up, which is assumed to take a second. An H atom that splits off an arriving molecule on a metal is assumed not to return. The layer is one packing in a small periodic cell, on an ideal slab, and a missing molecule repeats in every cell. A real layer has a range of gaps, and boundaries and dirt, and can spread aside to make room. A co-reactant can also change it, as by hydrolysing a silane's remaining ligands. So these numbers don't say whether a real film grows. No barrier in a layer has been checked against a measurement. Forty cases on layers were searched again, from another seed and with twice the effort. In r²SCAN+rVV10, 76 bound states moved by 0.06 eV on average (5% of the binding), and three were lower by 0.2 to 0.9 eV. 126 reactions' tops moved by 0.15 eV (13% of their mean distance from the gas's level): 12 were lower by 0.2 to 1.3 eV, and 14 higher by 0.2 to 1.0. So the fastest rate at 250 °C moved over a hundredfold on 17 of 75 faces. Both searches share their potentials and their rules for sites, and can miss the same path. These are calculated steps on ideal slabs, and no forecast of whether or where a film grows, even where the methods agree. A rule that we built on such steps called 22 of 50 published cases of selective deposition rightly (44%), where always saying “no selectivity” gets 25."], "members": [{"member": "MoCl₅ [molybdenum pentachloride]", "note": "O–H* + MoCl₅ → O–MoCl₄* + HCl.", "r²SCAN+rVV10": -0.24, "rev-vdW-DF2": -0.06, "optB88-vdW": -0.35, "HSE06-D3(BJ)": -0.27}, {"member": "MoO₂Cl₂ [dichlorodioxomolybdenum]", "note": "O–H* + MoO₂Cl₂ → O–MoO₂Cl* + HCl.", "r²SCAN+rVV10": 0.07, "rev-vdW-DF2": 0.21, "optB88-vdW": 0.01, "HSE06-D3(BJ)": 0.01, "ωB97M-V": 0.21}, {"member": "Ru(EtCp)₂ [bis(ethylcyclopentadienyl)ruthenium]", "note": "O–H* + Ru(EtCp)₂ → O–Ru(EtCp)* + EtCpH. Its top is a constrained structure, and no saddle.", "r²SCAN+rVV10": 1.58, "rev-vdW-DF2": 1.67, "optB88-vdW": 1.2, "HSE06-D3(BJ)": 1.81, "ωB97M-V": 1.81}, {"member": "Ru(tmm)(CO)₃ [tricarbonyl(trimethylenemethane)ruthenium]", "note": "O–H* + Ru(tmm)(CO)₃ → O–Ru(CO)₃(tmm·H)*.", "r²SCAN+rVV10": 0.43, "rev-vdW-DF2": 0.57, "optB88-vdW": 0.2, "HSE06-D3(BJ)": 0.54, "ωB97M-V": 0.61}]}]}